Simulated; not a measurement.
{"reaction": "B(CH3)3 + CH3CH2OH → B(CH3)2(OCH2CH3) + CH4", "what": "Protolysis in the gas: the CH3CH2O of CH3CH2OH takes the place of CH3 on B, and that leaves with its H.", "about": "One reaction of two uncharged molecules in the gas. The first is a precursor for atomic layer or chemical vapour deposition, a fragment of one or the product of its earlier exchanges, and the other a co-reactant, etchant, by-product or radical that it may meet. Such reactions run where doses overlap, and are only analogues of those on a surface. The reaction was listed by rule, so the same pair may react faster in another way, and its molecules may never have been made. Each is taken as a monomer, though some, such as BH3 and many of Al's, dimerise. Formulas show which atoms are joined, and no multiple bonds.", "method": {"program": "PySCF 2.15.1, in Gaussian basis sets with density fitting. Elements beyond Kr have scalar-relativistic core potentials, and lighter ones no relativity.", "search": "The learned potential OrbMol-v2 searched each molecule's shapes, conformers and spins. It sought the path from random guesses with the bonds half made, and by drawing the free molecules together, and followed each saddle down on both sides. Isomers of one complex are taken to interconvert freely.", "structures": "The lowest few forms of each molecule and the lowest path's saddles were relaxed in ωB97X-D3(BJ), in def2-TZVP with def2-SVP on C and H. So were that path's intermediates, and the reactants' complex and the deepest one where the potential binds them by over 34 kJ/mol, in one whole spin. That functional also gave the harmonic vibrations (by finite differences), the dipoles, the Mayer bond orders and the Hirshfeld charges, whose free atoms are spherical, spin-restricted Hartree–Fock ones.", "energies": "Single points on those structures in def2-TZVPD, with no counterpoise correction. ωB97M-V is the main method, and each molecule has the spin that is lowest in it. Open shells are unrestricted, and so is a singlet saddle, pair's complex or molecule with a partly filled d shell, where ωB97X-D3(BJ) finds that lower. Those states were tested for stability only in that functional, from which the others start. The d⁰ molecules of Cr, Ru and Os were tested too, unless a doubt says otherwise, but are taken as open shells only where all four functionals prefer that by 8 kJ/mol or more, since exact exchange favours it. Other singlet molecules are restricted and untested. r²SCAN has no exact exchange, and usually puts barriers too low. Spin–orbit coupling is left out, but for the levels of free O, OH and halogen atoms, which are from separate first-order PBE0 runs in our DFT code.", "CCSD(T)": "On restricted Hartree–Fock orbitals with a frozen core, in def2-TZVPP, plus MP2's change on going to def2-QZVPP. It isn't extrapolated to a complete basis. Transition metals' outer s and p shells, and the d shells of Ga to Br and In to I, are correlated in these valence bases with no counterpoise correction, which overbinds their saddles and complexes (by up to 26 kJ/mol, or 39%, in a few tests in MP2).", "thermal_terms": "Ideal gases at 1 bar, of rigid rotors with unscaled harmonic vibrations, each in one conformer. The entropy of modes under about 100 cm⁻¹ is damped by Grimme's formula. All the methods share these terms.", "rates": "Transition-state theory from the free reactants over each saddle, with Eckart's tunnelling. That is in series with their meeting, as hard spheres 5 Å across, and with the products' parting, by detailed balance with such a meeting (or for a single product, with its falling apart at kT/h). They're forward rates, in the limit of high pressure, with any complex in a steady state. An error of 10 kJ/mol changes one eightfold at 300 °C. The shared entropies' error can be tenfold too, and isn't in the spread."}, "known_errors": ["Against measurements on small molecules, ωB97M-V missed three of our five marks. Its reaction enthalpies are off by 7 kJ/mol on average (8%) in 27 cases with no transition metal, which passed, and by 20 (24%) in 14 with one, which missed. Its 16 rates of abstraction are off threefold on average, which passed. Its 12 other rates are off twentyfold, and their changes between like cases by 106%, which missed. The worst are its only two of transition metals: Ti(NMe2)4 with NH3 is ten million times too slow, for no known reason, and Fe(CO)4 with H2, which changes spin, 20,000 times too fast. Its 20 activation energies are off by 7 kJ/mol (42%), which missed. In that order CCSD(T), which lacks that Ti case, is off by 6%, 16%, elevenfold, eightfold and 21%. Four more cases have no calculated rate. Nearly all the rates are of silanes and germanes, and none is of Mo, W, Ru, Rh or Ir, nor of an exchange between centres, a silylation, an addition to an oxo or a transfer of O.", "In 47 random cases with a rate, most of them small, a separate search from other random starts gave one over ten times higher in 1 (2%), by 300,000 times, and over ten times lower in 2.", "DFT refines only the potential's lowest saddle for a stage, unless that fails. "], "molecules": {"B(CH3)3": {"spin": "singlet", "reacting_bonds": ["B–C 1.58 Å, order 1.19"], "charges_e": ["B +0.20"], "dipole_D": 0.02, "symmetry_number": 6}, "CH3CH2OH": {"spin": "singlet", "reacting_bonds": ["H–O 0.96 Å, order 0.98"], "dipole_D": 1.66, "symmetry_number": 1}, "B(CH3)2(OCH2CH3)": {"spin": "singlet", "reacting_bonds": ["B–O 1.37 Å, order 1.35"], "charges_e": ["B +0.22"], "dipole_D": 1.4, "symmetry_number": 1}, "CH4": {"spin": "singlet", "reacting_bonds": ["H–C 1.10 Å, order 1.00"], "dipole_D": 0.0, "symmetry_number": 12}}, "reaction_enthalpy_at_298_K_kJ_mol": {"ωB97M-V": -143.2, "PW6B95-D3(BJ)": -147.0, "PBE0-D3(BJ)": -137.9, "r²SCAN-D4": -144.9, "CCSD(T)": -145.3, "range": "9.1 kJ/mol, 6% of their mean size", "signs": "agree"}, "of_which_zero_point_kJ_mol": 1.7, "reaction_entropy_at_298_K_J_mol_K": -30.4, "ωB97M-V_reaction_free_energy_at_1_bar_kJ_mol": {"100 °C": -132.0, "200 °C": -129.1, "300 °C": -126.1, "400 °C": -123.1}, "paths": [{"whole_spin": "singlet", "tries": 176, "path": "The lowest found. A lower one may exist.", "stages": [{"saddle_between": "the reactants' complex and the products' complex, by descents on the potential, whose saddle is like this one", "imaginary_mode_cm-1": "1388i", "enthalpy_over_the_free_reactants_at_298_K_kJ_mol": {"ωB97M-V": 76.9, "PW6B95-D3(BJ)": 77.4, "PBE0-D3(BJ)": 67.7, "r²SCAN-D4": 62.7, "CCSD(T)": 77.7, "range": "15.0 kJ/mol, 21% of their mean size", "signs": "agree"}, "of_which_zero_point_kJ_mol": 1.7, "entropy_at_298_K_J_mol_K": -183.8, "parting": ["B–C 1.82 Å, order 0.73", "H–O 1.23 Å, order 0.42"], "forming": ["B–O 1.61 Å, order 0.69", "H–C 1.39 Å, order 0.41"], "other_bonds_between_the_two": ["B–H 1.44 Å, order 0.17"], "charge_on_the_first_reactants_atoms_e": -0.09, "structure_Å": "C 0.00 0.00 0.00; H 0.16 -1.07 0.19; H 0.28 0.20 -1.05; H -1.08 0.18 0.09; B 0.78 0.92 1.04; C 0.52 0.73 2.60; H 0.67 -0.33 2.88; H -0.53 0.97 2.84; H 1.16 1.33 3.26; C 2.57 0.77 0.72; H 2.97 0.78 -0.31; H 2.53 -0.28 1.02; H 3.27 1.27 1.40; C 0.68 4.83 0.75; H 1.56 4.93 0.10; H -0.22 4.92 0.12; H 0.69 5.66 1.47; C 0.69 3.50 1.48; H 1.60 3.41 2.11; H -0.18 3.40 2.14; O 0.66 2.44 0.52; H 1.73 1.85 0.47"}], "lowest_complexes_found": [{"what": "the reactants' complex", "enthalpy_over_the_free_reactants_at_298_K_kJ_mol": {"ωB97M-V": -23.5, "PW6B95-D3(BJ)": -18.5, "PBE0-D3(BJ)": -21.2, "r²SCAN-D4": -22.5, "range": "5.0 kJ/mol, 23% of their mean size", "signs": "agree"}, "entropy_at_298_K_J_mol_K": -168.8, "parting": ["B–C 1.61 Å, order 1.16", "H–O 0.97 Å, order 0.94"], "forming": ["B–O 1.82 Å, order 0.43", "H–C 2.58 Å, order 0.00"], "charge_on_the_first_reactants_atoms_e": -0.31}]}], "rates": {"°C": [100, 200, 300, 400], "log10_rate_constant_cm3_per_molecule_and_s": {"ωB97M-V": [-26.1, -23.8, -22.3, -21.1], "PW6B95-D3(BJ)": [-26.1, -23.9, -22.3, -21.1], "PBE0-D3(BJ)": [-24.8, -22.8, -21.4, -20.4], "r²SCAN-D4": [-24.1, -22.3, -21.0, -20.0], "CCSD(T)": [-26.2, -23.9, -22.3, -21.2], "range": [2.1, 1.6, 1.3, 1.2]}, "ωB97M-V_log10_chance_per_collision": [-16.7, -14.5, -13.0, -11.9], "ωB97M-V_limited_at_300_°C_by": "a saddle", "ωB97M-V_tunnelling_factor_at_the_highest_saddle": [4.5, 2.3, 1.7, 1.5]}, "run_times": ["search over shapes, conformers and spins, with the learned potential OrbMol-v2, 4 runs (5 to 17 atoms): 9 to 88 s each on 4 vCPUs (AMD EPYC, Intel Xeon).", "ωB97X-D3(BJ) relaxations and vibrations, and single points in four functionals, in PySCF, 3 runs (5 to 13 atoms): 15 to 238 s each on 4 vCPUs (AMD EPYC, Intel Xeon).", "ωB97X-D3(BJ) relaxations and vibrations, and single points in four functionals, in PySCF (17 atoms): 689 s on 8 vCPUs (AMD EPYC).", "search for a reaction's path, with the learned potential OrbMol-v2, 2 runs (22 atoms): 388 to 562 s each on 16 vCPUs (AMD EPYC, Intel Xeon).", "ωB97X-D3(BJ) saddle search and vibrations, and single points in four functionals, in PySCF (22 atoms): 818 s on 8 vCPUs (AMD EPYC).", "ωB97X-D3(BJ) relaxation of a complex, its vibrations, and single points in four functionals, in PySCF (22 atoms): 786 s on 8 vCPUs (AMD EPYC).", "CCSD(T) in a triple-zeta basis, and MP2 in that and a quadruple-zeta one, in PySCF (22 atoms): 1,572 s on 32 vCPUs (AMD EPYC).", "CCSD(T) in a triple-zeta basis, and MP2 in that and a quadruple-zeta one, in PySCF (13 atoms): 343 s on 8 vCPUs (AMD EPYC).", "CCSD(T) in a triple-zeta basis, and MP2 in that and a quadruple-zeta one, in PySCF, 2 runs (5 to 9 atoms): 7 to 73 s each on 4 vCPUs (AMD EPYC, Intel Xeon).", "CCSD(T) in a triple-zeta basis, and MP2 in that and a quadruple-zeta one, in PySCF (17 atoms): 1,511 s on 16 vCPUs (AMD EPYC)."]}